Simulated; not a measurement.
{"material": "P-3m1 HfS₂(0001) on R-3m Bi₂GeTe₄(0001)", "family": "junctions of semiconductors and insulators", "design": {"substrate": "Bi2GeTe4", "film": "HfS2", "fit": 1}, "method": "One abrupt interface between two stoichiometric slabs in vacuum, at 0 K, with the film strained to the substrate. Indices are on the axes of each space group's standard setting. Each crystal was relaxed beforehand in r²SCAN+rVV10 in VASP. The learned potential PET-MAD ranked its faces and endings, and with D3 chose the arrangement, and but for magnetic metals and some other magnets set the film's thinning and inner displacements and each slab's far face, which DFT holds as they are. r²SCAN+rVV10 in our DFT code (PAW, 480 eV, dipole correction) relaxed up to 6 Å on each side of the interface, and the same atoms of each slab alone, for up to three pairs of endings. The values are those of the pair with the highest work of separation less the cost of its two cuts, which is the potential's less what the bare slabs gain in DFT. Band edges are those of the unstrained bulk crystals in HSE06, plus any spin–orbit shift, lined up by the atoms' potentials in each slab's middle, and followed to the interface along any field there. The spin–orbit shifts of Bi₂GeTe₄ are HSE06's own, on that build. They're how far the whole zone's edges move, against the mean potential, when the coupling is turned on. The spin–orbit shifts of HfS₂ are from r²SCAN in VASP.", "check_against_measurements": {"summary": "The valence offsets were compared with published measurements on 103 pairs, whatever face was measured, and the conduction offsets on 40, many of them derived from measured gaps. They were 0.91 and 0.93 eV off (root mean square). Half of the valence offsets were within 0.38 eV, but 19 missed by over 1 eV, and the worst by 3.9 eV. Sorted afterwards, those with a face that is said to be made neutral by a partly filled plane, or with a warning of a field, did no better than predicting no change, and those with a gap of over 6 eV were about 1.2 eV off. The work and the dipole are unchecked. About a fifth of the library was added after this comparison: most of its magnets, ordered alloys and semimetals, every crystal of over 24 atoms, and those with Pr, Nd or a noble gas.", "properties": {"valence offset": {"bar": "missed, with a mean error in a change of 0.92 eV, against a bar of 0.35 and 1.76 for predicting no change", "least_change_taken_as_resolved": "0.95 eV"}, "conduction offset": {"bar": "missed, with a mean error in a change of 0.70 eV, against a bar of 0.35 and 1.42 for predicting no change", "least_change_taken_as_resolved": "0.95 eV"}}}, "known_limit": "Our DFT code often warns that a k-mesh, which is shifted off Γ, lacks the crystal's symmetry. For 107 bulk crystals with that warning, the HSE06 gaps were within 0.1 eV of VASP's. Its effect on the slabs is untested.", "warnings": ["Nothing tests how far the two crystals would react in time, or whether this interface could be grown. Other faces, endings or oxygen contents can give very different values."], "caution": "Some of these results are doubtful; see the notes after them.", "substrate": {"formula": "Bi2GeTe4", "space_group": "R-3m", "lattice_lengths_A": [4.333, 4.333, 42.277], "face": "(0001)", "cells_in_the_ending": 1, "outer_planes_before_relaxing": "Te, Bi at 1.7 Å", "on_the_relaxed_bare_face": "each element's outermost atom lies at a depth of 0.0 Å for Te, 1.7 Å for Bi and 5.5 Å for Ge", "hse06_gap_eV": 0.11, "r2scan_rvv10_gap_without_spin_orbit_coupling_eV": 0.88, "spin_orbit_coupling_included": true, "bare_ionisation_energy_eV": 5.12, "bare_electron_affinity_eV": 5.01}, "film": {"formula": "HfS2", "space_group": "P-3m1", "lattice_lengths_A": [3.63, 3.63, 5.885], "face": "(0001)", "cells_in_the_ending": 1, "outer_planes_before_relaxing": "S, Hf at 1.4 Å, S at 2.9 Å", "on_the_relaxed_bare_face": "each element's outermost atom lies at a depth of 0.0 Å for S and 1.4 Å for Hf", "note": "The lattice lengths are the unstrained crystal's, and the bare levels the strained film's.", "hse06_gap_eV": 1.85, "r2scan_rvv10_gap_without_spin_orbit_coupling_eV": 1.33, "spin_orbit_coupling_included": true, "bare_ionisation_energy_eV": 6.94, "bare_electron_affinity_eV": 5.1}, "fit": "4 cells of HfS₂(0001) on 3 of Bi₂GeTe₄(0001), with [2-1-10] along [10-10], in 48.8 Å² and 90 atoms; the film is strained by +3.4% and +3.4% in the plane and −2.2% along its normal", "values": {"valence_offset_eV": -1.7, "conduction_offset_eV": 0.03, "work_of_separation_J_per_m2": 0.23, "shortest_distance_across_A": 3.6, "interface_dipole_eV": 0.13, "alignment": "between types I and II, as the two conduction edges are nearly level"}, "standard_errors": {"valence_offset_eV": 0.2, "conduction_offset_eV": 0.2, "interface_dipole_eV": 0.2}, "definitions": {"valence_offset_eV": "The film's valence edge less the substrate's.", "conduction_offset_eV": "The film's conduction edge less the substrate's.", "work_of_separation_J_per_m2": "The energy to part the interface into two relaxed slabs, with the film still strained.", "shortest_distance_across_A": "The shortest distance between an atom of the substrate and one of the film.", "interface_dipole_eV": "How far joining raises the film's levels against the substrate's, from where a common vacuum level puts them.", "standard_errors": "Rough allowances for tied endings, a field in a slab, charge in r²SCAN's bands or a semimetal's gap on the k-mesh. They aren't statistical, and leave out the method's own error."}, "search": ["the learned potential PET-MAD, with D3's dispersion, relaxed 32 placings, and has a work of separation of 0.26 J/m² for this one", "Bi₂GeTe₄ ends, before relaxing and in one cell of its face, in Te, Bi at 1.7 Å", "HfS₂ ends, before relaxing and in one cell of its face, in S, Hf at 1.4 Å, S at 2.9 Å"], "other_endings": [], "bonding": "shortest distance across 3.60 Å (S–Te, the film's atom first); contacts within 1.17 times their covalent radii and 0.7 Å of both atoms' shortest: none", "structure": {"cell_A": [[0.0, 7.504, 0.0], [-6.499, -3.752, 0.0], [0.0, 0.0, 64.0]], "symbols": "Te Bi Te Ge Te Bi Te Te Bi Te Ge Te Bi Te Te Bi Te Ge Te Bi Te Te Bi Te Ge Te Bi Te Te Bi Te Ge Te Bi Te Te Bi Te Ge Te Bi Te S Hf S S Hf S S Hf S S Hf S S Hf S S Hf S S Hf S S Hf S S Hf S S Hf S S Hf S S Hf S S Hf S S Hf S S Hf S S Hf S", "substrate_atoms": 42, "positions_from_the_learned_potential_A": [[-2.16, 1.25, 7.76], [-6.49, 3.75, 9.5], [-4.33, 2.5, 11.61], [-2.17, 1.25, 13.24], [-6.5, 3.75, 14.89], [-4.33, 2.5, 16.98], [-2.17, 1.25, 18.73], [-2.17, 3.75, 21.85], [-4.33, 2.5, 23.6], [-2.17, 1.25, 25.69], [-4.33, -0.0, 27.34], [-4.33, 2.5, 28.96], [-2.16, 1.25, 31.08], [-4.32, -0.02, 32.81], [-4.33, 5.0, 7.76], [-2.16, 3.75, 9.5], [-6.5, -1.25, 11.61], [-4.33, 5.0, 13.24], [-2.17, 3.75, 14.89], [-6.5, -1.25, 16.98], [-4.33, 5.0, 18.73], [-4.33, -0.0, 21.85], [-6.5, -1.25, 23.6], [-4.33, 5.0, 25.69], [0.0, 0.0, 27.34], [-0.0, 2.51, 28.96], [-4.34, 5.0, 31.07], [-0.0, 0.0, 32.82], [-6.5, 1.25, 7.76], [-4.33, 0.0, 9.5], [-2.16, -1.25, 11.61], [-6.5, 1.25, 13.24], [-4.33, -0.0, 14.89], [-2.17, 6.25, 16.98], [-6.5, 1.25, 18.73], [-0.0, 7.5, 21.85], [-2.17, 6.25, 23.6], [-6.5, 1.25, 25.69], [-2.17, 3.75, 27.34], [-2.16, -1.25, 28.97], [-0.0, 5.0, 31.08], [-2.18, 3.77, 32.81], [-3.96, -1.08, 56.24], [-6.13, -1.08, 54.87], [-5.05, 0.8, 53.49], [-3.97, -1.08, 50.48], [-6.13, -1.08, 49.11], [-5.05, 0.79, 47.73], [-3.97, -1.08, 44.73], [-6.13, -1.08, 43.35], [-5.05, 0.79, 41.97], [-3.96, -1.09, 38.96], [-6.12, -1.09, 37.6], [-5.05, 0.8, 36.22], [-3.96, 2.67, 56.24], [-6.13, 2.67, 54.87], [-5.05, 4.55, 53.49], [-3.97, 2.67, 50.48], [-6.13, 2.67, 49.11], [-5.05, 4.54, 47.73], [-3.97, 2.67, 44.73], [-6.13, 2.67, 43.35], [-5.05, 4.54, 41.97], [-3.96, 2.67, 38.96], [-6.13, 2.67, 37.6], [-5.04, 4.55, 36.2], [-0.71, 0.8, 56.24], [-2.88, 0.79, 54.87], [-1.8, 2.67, 53.49], [-0.72, 0.79, 50.48], [-2.88, 0.79, 49.11], [-1.8, 2.67, 47.73], [-0.72, 0.79, 44.73], [-2.88, 0.79, 43.35], [-1.8, 2.67, 41.97], [-0.71, 0.79, 38.96], [-2.87, 0.79, 37.6], [-1.79, 2.66, 36.21], [-0.71, 4.55, 56.24], [-2.88, 4.54, 54.87], [-1.8, 6.43, 53.49], [-0.72, 4.55, 50.48], [-2.88, 4.55, 49.11], [-1.8, 6.42, 47.73], [-0.72, 4.55, 44.73], [-2.88, 4.55, 43.35], [-1.8, 6.42, 41.97], [-0.71, 4.55, 38.96], [-2.87, 4.54, 37.59], [-1.8, 6.42, 36.19]], "relaxed_positions_A": [[-2.16, 1.25, 7.76], [-6.49, 3.75, 9.5], [-4.33, 2.5, 11.61], [-2.17, 1.25, 13.24], [-6.5, 3.75, 14.89], [-4.33, 2.5, 16.98], [-2.17, 1.25, 18.73], [-2.17, 3.75, 21.85], [-4.33, 2.5, 23.6], [-2.17, 1.25, 25.69], [-4.33, 0.0, 27.34], [-4.33, 2.5, 28.98], [-2.16, 1.25, 31.07], [-4.32, -0.02, 32.8], [-4.33, 5.0, 7.76], [-2.16, 3.75, 9.5], [-6.5, -1.25, 11.61], [-4.33, 5.0, 13.24], [-2.17, 3.75, 14.89], [-6.5, -1.25, 16.98], [-4.33, 5.0, 18.73], [-4.33, 0.0, 21.85], [-6.5, -1.25, 23.6], [-4.33, 5.0, 25.69], [0.0, 0.0, 27.34], [-0.0, 2.51, 28.98], [-4.34, 5.0, 31.06], [-0.0, 0.0, 32.81], [-6.5, 1.25, 7.76], [-4.33, 0.0, 9.5], [-2.16, -1.25, 11.61], [-6.5, 1.25, 13.24], [-4.33, 0.0, 14.89], [-2.17, 6.25, 16.98], [-6.5, 1.25, 18.73], [0.0, 7.5, 21.85], [-2.17, 6.25, 23.6], [-6.5, 1.25, 25.69], [-2.17, 3.75, 27.34], [-2.16, -1.25, 28.98], [-0.0, 5.01, 31.08], [-2.18, 3.77, 32.8], [-3.96, -1.08, 56.27], [-6.13, -1.08, 54.9], [-5.04, 0.8, 53.52], [-3.96, -1.08, 50.51], [-6.13, -1.08, 49.13], [-5.04, 0.79, 47.76], [-3.96, -1.08, 44.76], [-6.13, -1.08, 43.38], [-5.04, 0.79, 42.0], [-3.95, -1.09, 38.98], [-6.12, -1.09, 37.6], [-5.05, 0.79, 36.23], [-3.96, 2.67, 56.27], [-6.13, 2.67, 54.9], [-5.04, 4.55, 53.52], [-3.96, 2.67, 50.51], [-6.13, 2.67, 49.13], [-5.04, 4.54, 47.76], [-3.96, 2.67, 44.76], [-6.13, 2.67, 43.38], [-5.04, 4.54, 42.0], [-3.96, 2.67, 38.98], [-6.12, 2.67, 37.6], [-5.04, 4.55, 36.21], [-0.71, 0.8, 56.27], [-2.88, 0.79, 54.9], [-1.79, 2.67, 53.52], [-0.71, 0.79, 50.51], [-2.88, 0.79, 49.13], [-1.79, 2.67, 47.76], [-0.71, 0.79, 44.76], [-2.88, 0.79, 43.38], [-1.79, 2.67, 42.0], [-0.71, 0.79, 38.98], [-2.87, 0.79, 37.6], [-1.78, 2.66, 36.22], [-0.71, 4.55, 56.27], [-2.88, 4.54, 54.9], [-1.79, 6.43, 53.52], [-0.71, 4.55, 50.51], [-2.88, 4.55, 49.13], [-1.79, 6.42, 47.76], [-0.71, 4.55, 44.76], [-2.88, 4.55, 43.38], [-1.79, 6.42, 42.0], [-0.71, 4.55, 38.98], [-2.87, 4.54, 37.59], [-1.79, 6.42, 36.2]], "largest_force_eV_per_A": 0.019}, "notes_on_the_results": {"warnings": ["Spin–orbit coupling may close or invert Bi₂GeTe₄'s gap, so its edges may be out by a few tenths of an eV.", "In the slab of HfS₂, the elements' potentials have shifted from the bulk's by amounts that differ by 0.31 eV, and their mean places its edges.", "In r²SCAN's narrower gaps the two crystals' bands overlap, so charge that passes between them may make the offsets too small.", "The comparison with measurements had no search of the whole zone, and took every spin–orbit shift from r²SCAN, so it doesn't test how the edges of Bi₂GeTe₄ are found here."]}, "run_times": ["structure search with the learned potential PET-MAD and D3 (90 atoms): 73 s on 16 vCPUs (AMD EPYC).", "r²SCAN+rVV10 potentials and edges of a bulk crystal in our DFT code, 2 runs (3 to 7 atoms): 5 to 7 s each on 16 vCPUs (AMD EPYC).", "HSE06 band edges of a bulk crystal in our DFT code, 2 runs (3 to 7 atoms): 8 to 14 s each on 16 vCPUs (AMD EPYC).", "r²SCAN+rVV10 relaxation of a slab in our DFT code, 3 runs (42 to 90 atoms): 49 to 664 s each on 16 vCPUs (AMD EPYC, Intel Xeon).", "r²SCAN+rVV10 single point of a slab in our DFT code, 3 runs (42 to 90 atoms): 42 to 187 s each on 16 vCPUs (AMD EPYC, Intel Xeon).", "HSE06 band edges of Bi₂GeTe₄, at listed points and over the zone, in our DFT code (7 atoms): 21 s on 16 vCPUs (Intel Xeon).", "HSE06 band edges of Bi₂GeTe₄ over the zone, without and with spin–orbit coupling, each started from r²SCAN, in our DFT code (7 atoms): 93 s on 16 vCPUs (Intel Xeon).", "HSE06 band edges of HfS₂, at listed points and over the zone, in our DFT code (3 atoms): 14 s on 16 vCPUs (AMD EPYC)."]}